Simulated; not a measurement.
{"material": "P6₃/m Si₃N₄(11-20) on F-43m TiPtGe(110)", "family": "junctions of semiconductors and insulators", "design": {"substrate": "TiPtGe", "film": "Si3N4", "fit": 1}, "method": "One abrupt interface between two stoichiometric slabs in vacuum, at 0 K, with the film strained to the substrate. Indices are on the axes of each space group's standard setting. Each crystal was relaxed beforehand in r²SCAN+rVV10 in VASP. The learned potential PET-MAD ranked its faces and endings, and with D3 chose the arrangement, and but for magnetic metals and some other magnets set the film's thinning and inner displacements and each slab's far face, which DFT holds as they are. r²SCAN+rVV10 in our DFT code (PAW, 480 eV, dipole correction) relaxed up to 6 Å on each side of the interface, and the same atoms of each slab alone, for up to three pairs of endings. The values are those of the pair with the highest work of separation less the cost of its two cuts, which is the potential's less what the bare slabs gain in DFT. Band edges are those of the unstrained bulk crystals in HSE06, plus any spin–orbit shift from r²SCAN in VASP, lined up by the atoms' potentials in each slab's middle, and followed to the interface along any field there.", "check_against_measurements": {"summary": "The valence offsets were compared with published measurements on 103 pairs, whatever face was measured, and the conduction offsets on 40, many of them derived from measured gaps. They were 0.91 and 0.93 eV off (root mean square). Half of the valence offsets were within 0.38 eV, but 19 missed by over 1 eV, and the worst by 3.9 eV. Sorted afterwards, those with a face that is said to be made neutral by a partly filled plane, or with a warning of a field, did no better than predicting no change, and those with a gap of over 6 eV were about 1.2 eV off. The work and the dipole are unchecked. About a fifth of the library was added after this comparison: most of its magnets, ordered alloys and semimetals, every crystal of over 24 atoms, and those with Pr, Nd or a noble gas.", "properties": {"valence offset": {"bar": "missed, with a mean error in a change of 0.92 eV, against a bar of 0.35 and 1.76 for predicting no change", "least_change_taken_as_resolved": "0.95 eV"}, "conduction offset": {"bar": "missed, with a mean error in a change of 0.70 eV, against a bar of 0.35 and 1.42 for predicting no change", "least_change_taken_as_resolved": "0.95 eV"}}}, "known_limit": "Our DFT code often warns that a k-mesh, which is shifted off Γ, lacks the crystal's symmetry. For 107 bulk crystals with that warning, the HSE06 gaps were within 0.1 eV of VASP's. Its effect on the slabs is untested.", "warnings": ["Nothing tests how far the two crystals would react in time, or whether this interface could be grown. Other faces, endings or oxygen contents can give very different values."], "caution": "Some of these results are doubtful; see the notes after them.", "substrate": {"formula": "TiPtGe", "space_group": "F-43m", "lattice_lengths_A": [5.937, 5.937, 5.937], "face": "(110)", "cells_in_the_ending": 1, "outer_planes_before_relaxing": "TiPtGe, TiPtGe at 2.1 Å", "on_the_relaxed_bare_face": "each element's outermost atom lies at a depth of 0.0 Å for Ge, 0.1 Å for Ti and 0.2 Å for Pt", "hse06_gap_eV": 1.5, "r2scan_rvv10_gap_without_spin_orbit_coupling_eV": 1.1, "spin_orbit_coupling_included": true, "bare_ionisation_energy_eV": 4.76, "bare_electron_affinity_eV": 3.26}, "film": {"formula": "Si3N4", "space_group": "P6_3/m", "lattice_lengths_A": [7.597, 7.597, 2.903], "face": "(11-20)", "cells_in_the_ending": 1, "outer_planes_before_relaxing": "N, Si₂N at 1.0 Å, N at 1.4 Å, SiN₂ at 2.4 Å (the cut goes through a plane of Si₂N₂, and leaves it partly filled, with N)", "on_the_relaxed_bare_face": "each element's outermost atom lies at a depth of 0.0 Å for N and 0.5 Å for Si", "note": "The lattice lengths are the unstrained crystal's, and the bare levels the strained film's.", "hse06_gap_eV": 5.79, "r2scan_rvv10_gap_without_spin_orbit_coupling_eV": 4.97, "spin_orbit_coupling_included": false, "bare_ionisation_energy_eV": 9.81, "bare_electron_affinity_eV": 4.02}, "fit": "2 cells of Si₃N₄(11-20) on 3 of TiPtGe(110), with [0001] along [001], in 74.8 Å² and 239 atoms; the film is strained by +2.3% and −4.3% in the plane and +1.4% along its normal", "values": {"valence_offset_eV": -2.22, "conduction_offset_eV": 2.07, "work_of_separation_J_per_m2": 2.39, "shortest_distance_across_A": 2.0, "interface_dipole_eV": 2.83, "alignment": "straddling (type I), with the lower conduction edge in TiPtGe and the higher valence edge in TiPtGe"}, "standard_errors": {}, "definitions": {"valence_offset_eV": "The film's valence edge less the substrate's.", "conduction_offset_eV": "The film's conduction edge less the substrate's.", "work_of_separation_J_per_m2": "The energy to part the interface into two relaxed slabs, with the film still strained.", "shortest_distance_across_A": "The shortest distance between an atom of the substrate and one of the film.", "interface_dipole_eV": "How far joining raises the film's levels against the substrate's, from where a common vacuum level puts them."}, "search": ["the learned potential PET-MAD, with D3's dispersion, relaxed 32 placings of 2 pairs of endings, and has a work of separation of 2.44 J/m² for this one", "TiPtGe ends, before relaxing and in one cell of its face, in TiPtGe, TiPtGe at 2.1 Å", "Si₃N₄ ends, before relaxing and in one cell of its face, in N, Si₂N at 1.0 Å, N at 1.4 Å, SiN₂ at 2.4 Å (the cut goes through a plane of Si₂N₂, and leaves it partly filled, with N)"], "other_endings": ["in the same DFT with Si₃N₄ ending in Si₂N, N at 1.1 Å, N at 1.4 Å, SiN₂ at 2.3 Å (the cut goes through a plane of Si₂N₂, and leaves it partly filled, with Si₂N), which ranks 1.47 J/m² behind: valence offset −0.63 eV, conduction offset +3.66 eV, dipole +1.64 eV and work of separation 1.56 J/m², with a bare ionisation energy of 7.02 eV for Si₃N₄ and N–Ti nearest across (its joined cell's furthest atom, of N, moved 0.78 Å; less sure, for a field in a slab, next to no gap in the joined cell and states deep in a bare slab's gap)"], "bonding": "shortest distance across 2.00 Å (N–Ti, the film's atom first); contacts within 1.17 times their covalent radii and 0.7 Å of both atoms' shortest: N–Ti 5.3 per nm² at 2.00–2.23 Å, N–Ge 1.3 per nm² at 2.03 Å, N–Pt 1.3 per nm² at 2.12 Å, Si–Pt 2.7 per nm² at 2.45–2.73 Å, Si–Ti 4.0 per nm² at 2.63–2.77 Å", "structure": {"cell_A": [[0.0, 5.937, 0.0], [-12.594, 0.0, 0.0], [0.0, 0.0, 56.0]], "symbols": "Ti Pt Ge Ti Pt Ge Ti Pt Ge Ti Pt Ge Ti Pt Ge Ti Pt Ge Ti Pt Ge Ti Pt Ge Ti Pt Ge Ti Pt Ge Ti Pt Ge Ti Pt Ge Ti Pt Ge Ti Pt Ge Ti Pt Ge Ti Pt Ge Ti Pt Ge Ti Pt Ge Ti Pt Ge Ti Pt Ge Ti Pt Ge Ti Pt Ge Ti Pt Ge Ti Pt Ge Ti Pt Ge Ti Pt Ge Ti Pt Ge Ti Pt Ge Ti Pt Ge Ti Pt Ge Ti Pt Ge Ti Pt Ge Ti Pt Ge N Si N Si N Si N N Si N N Si N Si Si N Si N N Si N N Si N N Si N Si Si N Si N N Si N N Si N N Si N Si Si N Si N N Si N N Si N N Si N Si Si N Si N N Si N N Si N Si N Si N N Si N Si N Si N N Si N N Si N Si Si N Si N N Si N N Si N N Si N Si Si N Si N N Si N N Si N N Si N Si Si N Si N N Si N N Si N N Si N Si Si N Si N N Si N N Si N Si N Si N", "substrate_atoms": 99, "positions_from_the_learned_potential_A": [[-8.39, 5.91, 6.93], [-6.3, 4.44, 7.0], [-8.4, 2.99, 6.84], [-6.3, 2.96, 8.96], [-8.4, 1.47, 9.0], [-6.3, 0.02, 9.0], [-8.4, 0.0, 11.08], [-6.3, 4.46, 11.06], [-8.4, 2.97, 11.08], [-6.3, 2.97, 13.16], [-8.4, 1.48, 13.16], [-6.3, 0.0, 13.16], [-8.4, 0.0, 15.26], [-6.3, 4.45, 15.26], [-8.4, 2.97, 15.26], [-6.3, 2.97, 17.36], [-8.4, 1.48, 17.36], [-6.3, 0.0, 17.36], [-8.4, 0.0, 19.46], [-6.3, 4.45, 19.46], [-8.4, 2.97, 19.46], [-6.3, 2.97, 21.56], [-8.4, 1.48, 21.56], [-6.3, 0.0, 21.56], [-8.44, 0.01, 23.67], [-6.33, 4.44, 23.58], [-8.46, 2.98, 23.64], [-6.24, 2.9, 25.54], [-8.43, 1.48, 25.76], [-6.31, 0.02, 25.59], [-8.2, 0.13, 28.27], [-6.19, 4.4, 27.46], [-8.44, 3.34, 27.33], [-4.2, 5.91, 6.93], [-2.1, 4.44, 7.0], [-4.2, 2.99, 6.84], [-2.1, 2.96, 8.96], [-4.2, 1.47, 9.0], [-2.1, 0.02, 9.0], [-4.2, 0.0, 11.08], [-2.1, 4.46, 11.06], [-4.2, 2.97, 11.08], [-2.1, 2.97, 13.16], [-4.2, 1.48, 13.16], [-2.1, 0.0, 13.16], [-4.2, 0.0, 15.26], [-2.1, 4.45, 15.26], [-4.2, 2.97, 15.26], [-2.1, 2.97, 17.36], [-4.2, 1.48, 17.36], [-2.1, 0.0, 17.36], [-4.2, 0.0, 19.46], [-2.1, 4.45, 19.46], [-4.2, 2.97, 19.46], [-2.1, 2.97, 21.56], [-4.2, 1.48, 21.56], [-2.1, 0.0, 21.56], [-4.17, 5.89, 23.57], [-2.04, 4.45, 23.66], [-4.16, 3.01, 23.57], [-2.04, 3.0, 25.77], [-4.14, 1.44, 25.54], [-2.05, 5.92, 25.78], [-4.25, 0.12, 27.74], [-2.28, 4.54, 27.9], [-4.09, 2.85, 27.57], [-12.59, 5.91, 6.93], [-10.49, 4.44, 7.0], [-12.59, 2.99, 6.84], [-10.49, 2.96, 8.96], [-0.0, 1.47, 9.0], [-10.49, 0.02, 9.0], [-12.59, 0.0, 11.08], [-10.5, 4.46, 11.06], [-12.59, 2.97, 11.08], [-10.5, 2.97, 13.16], [-12.59, 1.48, 13.16], [-10.5, 0.0, 13.16], [0.0, 0.0, 15.26], [-10.5, 4.45, 15.26], [0.0, 2.97, 15.26], [-10.5, 2.97, 17.36], [0.0, 1.48, 17.36], [-10.5, 0.0, 17.36], [0.0, 0.0, 19.46], [-10.5, 4.45, 19.46], [0.0, 2.97, 19.46], [-10.5, 2.97, 21.56], [0.0, 1.48, 21.56], [-10.5, 0.0, 21.56], [-12.58, 0.06, 23.76], [-10.53, 4.48, 23.73], [-12.58, 2.94, 23.71], [-10.61, 3.0, 25.87], [-0.02, 1.49, 25.99], [-10.51, 0.05, 25.89], [-0.14, 5.93, 28.29], [-10.51, 4.52, 27.88], [-0.1, 3.2, 28.27], [-2.75, 0.15, 49.16], [-3.16, 4.6, 48.63], [-4.99, 4.6, 48.24], [-5.6, 0.15, 47.67], [-9.47, 4.6, 47.58], [-8.9, 0.15, 47.14], [-7.09, 0.15, 46.9], [-2.74, 4.6, 46.79], [-1.35, 4.6, 45.95], [-0.55, 0.15, 45.65], [-9.03, 0.15, 45.27], [-3.9, 4.6, 45.56], [-4.83, 0.15, 45.68], [-6.68, 0.15, 45.26], [-9.52, 4.6, 44.54], [-11.25, 4.6, 44.32], [-12.1, 0.15, 44.23], [-6.69, 4.6, 44.34], [-2.79, 4.6, 44.09], [-2.34, 0.15, 43.15], [-0.65, 0.15, 42.93], [-8.97, 4.6, 42.93], [-7.28, 4.6, 42.72], [-6.82, 0.15, 41.92], [-2.94, 0.15, 41.51], [-10.01, 4.6, 41.55], [-10.9, 0.15, 41.55], [-12.59, 0.14, 41.33], [-3.32, 4.6, 40.67], [-5.02, 4.6, 40.45], [-5.91, 0.15, 40.45], [-0.38, 4.6, 40.49], [-9.1, 4.6, 40.08], [-8.64, 0.15, 39.28], [-6.94, 0.15, 39.08], [-2.68, 4.6, 39.07], [-0.98, 4.6, 38.87], [-0.52, 0.15, 38.07], [-9.24, 0.15, 37.66], [-3.71, 4.6, 37.7], [-4.6, 0.15, 37.7], [-6.3, 0.14, 37.48], [-9.62, 4.6, 36.82], [-11.32, 4.6, 36.6], [-12.21, 0.15, 36.6], [-6.68, 4.6, 36.64], [-2.81, 4.6, 36.23], [-2.34, 0.15, 35.43], [-0.65, 0.15, 35.23], [-8.99, 4.61, 35.24], [-7.31, 4.62, 35.05], [-6.74, 0.15, 34.35], [-2.81, 0.16, 33.76], [-10.07, 4.61, 33.9], [-10.94, 0.14, 33.87], [-0.04, 0.14, 33.62], [-3.17, 4.61, 32.94], [-4.89, 4.61, 32.88], [-5.79, 0.15, 32.93], [-0.34, 4.59, 32.74], [-9.06, 4.61, 32.5], [-8.63, 0.14, 31.52], [-6.89, 0.18, 31.66], [-2.56, 4.62, 31.33], [-0.83, 4.58, 31.05], [-0.35, 0.15, 30.26], [-3.58, 4.58, 29.98], [-4.58, 0.18, 29.9], [-6.31, 0.23, 30.1], [-6.97, 4.74, 29.39], [-2.75, 3.12, 49.16], [-3.16, 1.63, 48.63], [-4.99, 1.63, 48.24], [-5.6, 3.12, 47.67], [-9.47, 1.63, 47.58], [-8.9, 3.12, 47.14], [-7.09, 3.12, 46.9], [-2.74, 1.64, 46.79], [-1.35, 1.63, 45.95], [-0.55, 3.11, 45.65], [-9.03, 3.11, 45.27], [-3.9, 1.63, 45.56], [-4.83, 3.12, 45.68], [-6.68, 3.12, 45.26], [-9.52, 1.63, 44.54], [-11.25, 1.63, 44.32], [-12.1, 3.11, 44.23], [-6.69, 1.63, 44.34], [-2.79, 1.63, 44.09], [-2.34, 3.12, 43.15], [-0.65, 3.12, 42.93], [-8.97, 1.63, 42.93], [-7.28, 1.63, 42.72], [-6.82, 3.12, 41.92], [-2.94, 3.12, 41.51], [-10.01, 1.63, 41.55], [-10.9, 3.11, 41.55], [-12.59, 3.11, 41.33], [-3.32, 1.63, 40.67], [-5.02, 1.64, 40.45], [-5.91, 3.12, 40.45], [-0.38, 1.63, 40.49], [-9.1, 1.63, 40.08], [-8.64, 3.12, 39.28], [-6.94, 3.12, 39.08], [-2.68, 1.63, 39.07], [-0.98, 1.63, 38.87], [-0.52, 3.12, 38.07], [-9.24, 3.12, 37.66], [-3.71, 1.63, 37.7], [-4.6, 3.11, 37.7], [-6.3, 3.11, 37.48], [-9.62, 1.63, 36.82], [-11.32, 1.64, 36.6], [-12.21, 3.12, 36.6], [-6.68, 1.63, 36.64], [-2.81, 1.63, 36.23], [-2.34, 3.12, 35.43], [-0.65, 3.12, 35.23], [-8.99, 1.62, 35.24], [-7.31, 1.61, 35.05], [-6.98, 3.11, 34.07], [-2.81, 3.11, 33.76], [-10.06, 1.61, 33.9], [-10.92, 3.11, 33.89], [-0.02, 3.11, 33.62], [-3.15, 1.63, 32.89], [-4.88, 1.63, 32.86], [-5.72, 3.12, 32.74], [-0.39, 1.62, 32.75], [-9.07, 1.62, 32.49], [-8.26, 3.11, 32.41], [-6.89, 3.1, 31.51], [-2.59, 1.64, 31.23], [-0.84, 1.62, 31.05], [-0.32, 3.08, 30.29], [-3.75, 1.75, 29.95], [-4.69, 3.2, 30.23], [-6.43, 3.13, 29.86], [-6.96, 1.56, 29.22]], "relaxed_positions_A": [[-8.39, 5.91, 6.93], [-6.3, 4.44, 7.0], [-8.4, 2.99, 6.84], [-6.3, 2.96, 8.96], [-8.4, 1.47, 9.0], [-6.3, 0.02, 9.0], [-8.4, 0.0, 11.08], [-6.3, 4.46, 11.06], [-8.4, 2.97, 11.08], [-6.3, 2.97, 13.16], [-8.4, 1.48, 13.16], [-6.3, 0.0, 13.16], [-8.4, 0.0, 15.26], [-6.3, 4.45, 15.26], [-8.4, 2.97, 15.26], [-6.3, 2.97, 17.36], [-8.4, 1.48, 17.36], [-6.3, 0.0, 17.36], [-8.4, 0.0, 19.46], [-6.3, 4.45, 19.46], [-8.4, 2.97, 19.46], [-6.3, 2.97, 21.56], [-8.4, 1.48, 21.56], [-6.3, 0.0, 21.56], [-8.43, -0.01, 23.66], [-6.32, 4.45, 23.57], [-8.45, 2.97, 23.64], [-6.27, 2.89, 25.55], [-8.43, 1.48, 25.74], [-6.31, 0.05, 25.59], [-8.22, 0.09, 28.27], [-6.22, 4.41, 27.45], [-8.42, 3.25, 27.43], [-4.2, 5.91, 6.93], [-2.1, 4.44, 7.0], [-4.2, 2.99, 6.84], [-2.1, 2.96, 8.96], [-4.2, 1.47, 9.0], [-2.1, 0.02, 9.0], [-4.2, 0.0, 11.08], [-2.1, 4.46, 11.06], [-4.2, 2.97, 11.08], [-2.1, 2.97, 13.16], [-4.2, 1.48, 13.16], [-2.1, 0.0, 13.16], [-4.2, 0.0, 15.26], [-2.1, 4.45, 15.26], [-4.2, 2.97, 15.26], [-2.1, 2.97, 17.36], [-4.2, 1.48, 17.36], [-2.1, 0.0, 17.36], [-4.2, 0.0, 19.46], [-2.1, 4.45, 19.46], [-4.2, 2.97, 19.46], [-2.1, 2.97, 21.56], [-4.2, 1.48, 21.56], [-2.1, 0.0, 21.56], [-4.18, 5.9, 23.58], [-2.04, 4.46, 23.67], [-4.16, 3.01, 23.58], [-2.05, 2.99, 25.79], [-4.14, 1.47, 25.57], [-2.07, 5.94, 25.78], [-4.25, 0.14, 27.74], [-2.28, 4.57, 27.89], [-4.16, 2.96, 27.53], [-12.59, 5.91, 6.93], [-10.49, 4.44, 7.0], [-12.59, 2.99, 6.84], [-10.49, 2.96, 8.96], [-0.0, 1.47, 9.0], [-10.49, 0.02, 9.0], [-12.59, 0.0, 11.08], [-10.5, 4.46, 11.06], [-12.59, 2.97, 11.08], [-10.5, 2.97, 13.16], [-12.59, 1.48, 13.16], [-10.5, 0.0, 13.16], [0.0, 0.0, 15.26], [-10.5, 4.45, 15.26], [0.0, 2.97, 15.26], [-10.5, 2.97, 17.36], [0.0, 1.48, 17.36], [-10.5, 0.0, 17.36], [0.0, 0.0, 19.46], [-10.5, 4.45, 19.46], [0.0, 2.97, 19.46], [-10.5, 2.97, 21.56], [0.0, 1.48, 21.56], [-10.5, 0.0, 21.56], [-12.58, 0.06, 23.78], [-10.53, 4.47, 23.73], [-12.58, 2.94, 23.72], [-10.58, 2.98, 25.92], [-0.03, 1.5, 26.01], [-10.5, 0.06, 25.9], [-0.16, 5.91, 28.26], [-10.53, 4.5, 27.9], [-0.12, 3.19, 28.28], [-2.74, 0.14, 49.16], [-3.15, 4.59, 48.63], [-4.99, 4.59, 48.24], [-5.59, 0.14, 47.66], [-9.46, 4.59, 47.58], [-8.9, 0.13, 47.13], [-7.08, 0.14, 46.9], [-2.73, 4.59, 46.78], [-1.34, 4.59, 45.95], [-0.54, 0.13, 45.65], [-9.02, 0.13, 45.26], [-3.9, 4.59, 45.56], [-4.83, 0.14, 45.68], [-6.67, 0.14, 45.25], [-9.52, 4.59, 44.54], [-11.24, 4.59, 44.32], [-12.09, 0.13, 44.23], [-6.68, 4.59, 44.33], [-2.79, 4.59, 44.08], [-2.34, 0.14, 43.15], [-0.64, 0.14, 42.92], [-8.97, 4.59, 42.92], [-7.28, 4.59, 42.72], [-6.81, 0.13, 41.92], [-2.93, 0.14, 41.51], [-10.0, 4.58, 41.55], [-10.89, 0.13, 41.55], [-12.59, 0.13, 41.33], [-3.32, 4.59, 40.66], [-5.01, 4.59, 40.45], [-5.9, 0.14, 40.45], [-0.37, 4.58, 40.49], [-9.1, 4.59, 40.08], [-8.63, 0.13, 39.28], [-6.94, 0.14, 39.07], [-2.67, 4.59, 39.07], [-0.98, 4.59, 38.87], [-0.51, 0.13, 38.07], [-9.23, 0.14, 37.66], [-3.7, 4.58, 37.7], [-4.59, 0.13, 37.7], [-6.29, 0.13, 37.48], [-9.61, 4.59, 36.81], [-11.31, 4.59, 36.6], [-12.2, 0.14, 36.6], [-6.67, 4.58, 36.64], [-2.8, 4.59, 36.23], [-2.33, 0.13, 35.43], [-0.64, 0.13, 35.23], [-8.98, 4.59, 35.23], [-7.3, 4.6, 35.03], [-6.74, 0.13, 34.34], [-2.81, 0.15, 33.77], [-10.06, 4.6, 33.89], [-10.94, 0.13, 33.89], [-0.03, 0.12, 33.61], [-3.17, 4.6, 32.93], [-4.9, 4.6, 32.86], [-5.81, 0.14, 32.9], [-0.33, 4.57, 32.74], [-9.09, 4.59, 32.46], [-8.66, 0.13, 31.46], [-6.91, 0.18, 31.65], [-2.55, 4.61, 31.33], [-0.82, 4.57, 31.03], [-0.32, 0.13, 30.25], [-3.58, 4.58, 29.97], [-4.59, 0.15, 29.94], [-6.31, 0.21, 30.08], [-6.98, 4.72, 29.41], [-2.74, 3.1, 49.16], [-3.15, 1.62, 48.63], [-4.99, 1.62, 48.24], [-5.59, 3.1, 47.66], [-9.46, 1.62, 47.58], [-8.9, 3.1, 47.13], [-7.08, 3.1, 46.9], [-2.73, 1.62, 46.78], [-1.34, 1.62, 45.95], [-0.54, 3.1, 45.65], [-9.02, 3.1, 45.26], [-3.9, 1.62, 45.56], [-4.83, 3.11, 45.68], [-6.67, 3.1, 45.25], [-9.52, 1.62, 44.54], [-11.24, 1.62, 44.32], [-12.09, 3.1, 44.23], [-6.68, 1.62, 44.33], [-2.79, 1.62, 44.08], [-2.34, 3.1, 43.15], [-0.64, 3.1, 42.92], [-8.97, 1.62, 42.92], [-7.28, 1.62, 42.72], [-6.81, 3.1, 41.92], [-2.93, 3.1, 41.51], [-10.0, 1.62, 41.55], [-10.89, 3.1, 41.55], [-12.59, 3.1, 41.33], [-3.32, 1.62, 40.66], [-5.01, 1.62, 40.45], [-5.9, 3.11, 40.45], [-0.37, 1.61, 40.49], [-9.1, 1.62, 40.08], [-8.63, 3.1, 39.28], [-6.94, 3.1, 39.07], [-2.67, 1.62, 39.07], [-0.98, 1.62, 38.87], [-0.51, 3.1, 38.07], [-9.23, 3.1, 37.66], [-3.7, 1.62, 37.7], [-4.59, 3.1, 37.7], [-6.29, 3.1, 37.48], [-9.61, 1.62, 36.81], [-11.31, 1.62, 36.6], [-12.2, 3.11, 36.6], [-6.67, 1.61, 36.64], [-2.8, 1.62, 36.23], [-2.33, 3.1, 35.43], [-0.64, 3.1, 35.23], [-8.98, 1.61, 35.23], [-7.3, 1.6, 35.03], [-6.95, 3.1, 34.09], [-2.82, 3.1, 33.76], [-10.06, 1.6, 33.89], [-10.92, 3.1, 33.91], [-0.02, 3.09, 33.61], [-3.15, 1.62, 32.88], [-4.88, 1.61, 32.84], [-5.73, 3.11, 32.73], [-0.38, 1.61, 32.75], [-9.11, 1.61, 32.46], [-8.31, 3.09, 32.32], [-6.89, 3.08, 31.5], [-2.57, 1.63, 31.23], [-0.82, 1.6, 31.04], [-0.31, 3.06, 30.29], [-3.72, 1.72, 29.92], [-4.67, 3.17, 30.23], [-6.41, 3.12, 29.84], [-6.93, 1.56, 29.18]], "largest_force_eV_per_A": 0.042}, "notes_on_the_results": {"warnings": ["Alone, the slab of TiPtGe has states deep in its gap, as a face that isn't fully reconstructed does. Its bare levels, the dipole and the work may therefore be far from a real surface's, and so may the line-up where the crystals hardly bond.", "The slab of Si₃N₄ carries a field, by which its levels are put 0.28 eV higher at the interface than in its middle. The values are less sure for that.", "Alone, the slab of Si₃N₄ has states deep in its gap, as a face that isn't fully reconstructed does. Its bare levels, the dipole and the work may therefore be far from a real surface's, and so may the line-up where the crystals hardly bond."]}, "run_times": ["structure search with the learned potential PET-MAD and D3 (239 atoms): 976 s on 16 vCPUs (AMD EPYC).", "r²SCAN+rVV10 potentials and edges of a bulk crystal in our DFT code, 2 runs (3 to 14 atoms): 5 to 7 s each on 16 vCPUs (AMD EPYC).", "HSE06 band edges of a bulk crystal in our DFT code, 2 runs (3 to 14 atoms): 8 to 12 s each on 16 vCPUs (AMD EPYC).", "r²SCAN+rVV10 relaxation of a slab in our DFT code, 6 runs (99 to 239 atoms): 451 to 4,539 s each on 16 vCPUs (Intel Xeon).", "r²SCAN+rVV10 single point of a slab in our DFT code, 5 runs (99 to 239 atoms): 48 to 503 s each on 16 vCPUs (AMD EPYC, Intel Xeon)."]}